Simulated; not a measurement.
{"formula": "Cs2NaVS4", "space_group": "P2_1/m", "property": "Bader charges", "method": {"name": "r²SCAN+rVV10, with Bader's analysis of the density", "program": "our DFT code", "known_error": "In our tests on over 100 crystals, our DFT code's and VASP's mean charges of an element differed by 0.01 e in the median, and by about 0.3 e at most, in perchlorates, where our DFT code's match a calculation with all the electrons."}, "notes": ["Sites are numbered by element in the order of the structure's list, and are given only where an element's atoms differ by 0.05 e or more.", "A Bader charge is not an oxidation state: in a salt it's usually smaller, and in an alloy it also counts how the atoms share the space.", "Our own script averages the atoms' charges, and gives any maximum of the density on a bond between two like atoms of a non-metal or metalloid to those atoms.", "The remaining notes are on the crystal's structure and ground state.", "The gap in r²SCAN+rVV10 is typically 20 to 30% too narrow, by our tests."], "values": {"mean_charges_e": {"Cs": 0.82, "Na": 0.86, "V": 1.63, "S": -1.03}, "charges_of_unlike_sites_e": {"S1": -0.96, "S2": -1.04, "S3": -1.06}, "mean_basin_volumes_Å3": {"Cs": 38.3, "Na": 9.4, "V": 9.7, "S": 36.2}}, "structure": {"cell": {"a": 7.009, "b": 7.125, "c": 9.632, "beta": 90.25}, "sites": [["Cs", "2e", 0.1117, 0.25, 0.1669], ["Cs", "2e", 0.6964, 0.25, 0.5074], ["Na", "2e", 0.5971, 0.25, 0.9664], ["V", "2e", 0.2155, 0.25, 0.7428], ["S", "2e", 0.196, 0.25, 0.5222], ["S", "2e", 0.9325, 0.25, 0.8262], ["S", "4f", 0.3683, 0.0038, 0.811]], "relaxed_in": "r²SCAN+rVV10", "starting_structure": "a guess, made by putting other elements into another crystal's structure, and relaxing or resizing it with learned potentials"}, "ground_state": {"method": "r²SCAN+rVV10", "program": "our DFT code", "energy_above_hull_meV_per_atom": 0, "magnetic_order": "none"}, "run_times": {"this_property": ["Our DFT code, r²SCAN+rVV10 single point with Bader charges (16 atoms, 96 k-points): 24 s on 16 vCPUs (Intel Xeon)."]}}